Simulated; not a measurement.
{"formula": "CaPdPt2O6", "space_group": "Cmmm", "property": "phonon spectrum", "method": {"name": "harmonic phonons by finite displacements in r²SCAN", "program": "The DFT code for the forces and phonopy 4.13 for the interpolation, with our own scripts for the force constants and sums", "known_error": "In our tests of r²SCAN on insulators without moments, the highest optical frequency at Γ, without any longitudinal shift, was typically 1.3% from the measured one (91 crystals) and the entropy at 298 K 1.2% (62), with nine in ten within about 6 and 4%, but one soft polar mode was 30% too low."}, "notes": ["The force constants are from frozen waves at 8 distinct wavevectors, on a superlattice that is at least 12 Å across.", "The LO–TO splitting is from Born charges and ε∞ found by perturbation theory with r²SCAN.", "The optical frequencies at Γ are without the shift of the longitudinal modes.", "The sums over the modes are given whether or not the crystal survives to each temperature, and leave out anharmonicity and thermal expansion.", "An instability between the calculated wavevectors could be missed, as could a weak one to a uniform strain.", "The Debye temperature is that of a Debye spectrum with the same mean frequency, and can lie far from the usual one, which rests on the sound waves.", "The dispersion's lines are in the reciprocal axes of the conventional cell, and run from Γ up to the wave that doubles the primitive cell. A point with * is interpolated, which is least sure for the lowest branches, and can make a real mode imaginary. At ζ = 0 the longitudinal modes have their shift for that direction.", "Wavevectors q are in the reciprocal axes of the conventional cell. After ≡ comes the shortest equivalent one.", "The values leave out spin–orbit coupling."], "caution": "The crystal's structure or ground state is in some doubt; see the notes after the results.", "values": {"has_imaginary_modes": false, "highest_frequency_cm-1": 694, "optical_frequencies_at_gamma_cm-1": [119, 134, 152, 153, 176, 181, 238, 254, 290, 309, 332, 375, 386, 461, 501, 515, 523, 523, 564, 573, 575, 615, 630, 646, 663, 665, 673], "highest_longitudinal_frequency_at_gamma_cm-1": 684, "frequencies_at_zone_boundary_cm-1": {"q = (1/2, 1/2, 0)": [58, 82, 86, 98, 139, 157, 165, 166, 186, 194, 245, 274, 338, 345, 359, 404, 462, 474, 511, 514, 522, 548, 567, 569, 637, 640, 664, 666, 672, 675], "q = (1, 0, 0) ≡ (0, 1, 0)": [59, 81, 105, 123, 133, 137, 152, 156, 207, 209, 217, 252, 340, 359, 367, 435, 437, 476, 510, 514, 520, 545, 553, 613, 614, 648, 649, 650, 674, 680], "q = (0, 0, 1/2)": [107, 146, 153, 156, 179, 187, 193, 194, 225, 247, 256, 314, 320, 408, 424, 428, 432, 470, 479, 495, 499, 559, 569, 575, 594, 614, 621, 655, 662, 694], "q = (1, 0, 1/2)": [113, 118, 148, 161, 181, 181, 195, 206, 226, 268, 274, 327, 336, 342, 400, 449, 474, 480, 500, 524, 531, 539, 540, 578, 579, 610, 617, 660, 665, 688], "q = (1/2, 1/2, 1/2)": [135, 136, 150, 167, 168, 185, 188, 200, 202, 257, 267, 326, 332, 374, 419, 427, 459, 472, 500, 503, 512, 536, 538, 565, 593, 603, 654, 658, 678, 680]}, "dispersion_cm-1": {"(ζ, 0, 0)": {"ζ = 0": [0, 0, 0, 119, 142, 152, 153, 181, 185, 239, 254, 290, 309, 332, 375, 386, 461, 502, 515, 523, 523, 564, 573, 575, 630, 646, 658, 663, 665, 684], "ζ = 1/2*": [62, 66, 89, 127, 131, 136, 149, 172, 200, 206, 238, 273, 338, 339, 358, 413, 454, 478, 507, 518, 522, 554, 565, 567, 635, 644, 656, 664, 676, 679], "ζ = 1": [59, 81, 105, 123, 133, 137, 152, 156, 207, 209, 217, 252, 340, 359, 367, 435, 437, 476, 510, 514, 520, 545, 553, 613, 614, 648, 649, 650, 674, 680]}, "(0, ζ, 0)": {"ζ = 0": [0, 0, 0, 119, 134, 152, 160, 176, 181, 238, 254, 304, 309, 332, 375, 386, 461, 501, 515, 523, 523, 564, 573, 584, 615, 630, 663, 665, 671, 673], "ζ = 1/2*": [30, 54, 97, 112, 133, 152, 153, 161, 176, 227, 241, 282, 323, 370, 373, 376, 469, 483, 515, 516, 520, 556, 560, 600, 613, 637, 655, 659, 674, 677], "ζ = 1": [59, 81, 105, 123, 133, 137, 152, 156, 207, 209, 217, 252, 340, 359, 367, 435, 437, 476, 510, 514, 520, 545, 553, 613, 614, 648, 649, 650, 674, 680]}, "(0, 0, ζ)": {"ζ = 0": [0, 0, 0, 119, 134, 153, 164, 176, 181, 238, 254, 290, 309, 332, 386, 386, 461, 501, 515, 523, 523, 564, 575, 615, 630, 630, 646, 663, 665, 673], "ζ = 1/4*": [61, 71, 136, 140, 166, 168, 184, 191, 222, 239, 244, 255, 338, 379, 394, 436, 451, 467, 508, 511, 513, 566, 577, 598, 613, 620, 638, 643, 662, 679], "ζ = 1/2": [107, 146, 153, 156, 179, 187, 193, 194, 225, 247, 256, 314, 320, 408, 424, 428, 432, 470, 479, 495, 499, 559, 569, 575, 594, 614, 621, 655, 662, 694]}}, "density_of_states": {"bin_width_cm-1": 40, "percent_of_modes": [0, 2, 5, 10, 9, 7, 5, 1, 5, 4, 4, 6, 8, 8, 6, 7, 12, 1]}, "mean_frequency_cm-1": 389, "mean_frequency_by_element_cm-1": {"Ca": 230, "Pd": 207, "Pt": 198, "O": 510}, "debye_temperature_of_the_mean_frequency_K": 746, "widest_gap_cm-1": 0, "zero_point_energy_meV_per_atom": 72.4, "vibrational_free_energy_meV_per_atom": {"50 K": 72, "100 K": 71, "200 K": 63, "298 K": 49, "600 K": -30, "1000 K": -190}, "vibrational_entropy_J_per_K_mol_atoms": {"50 K": 0.9, "100 K": 3.9, "200 K": 10.9, "298 K": 17.4, "600 K": 32.0, "1000 K": 44.1}, "isochoric_heat_capacity_J_per_K_mol_atoms": {"50 K": 2.3, "100 K": 6.7, "200 K": 13.9, "298 K": 18.3, "600 K": 22.9, "1000 K": 24.2}, "isochoric_specific_heat_at_298_K_J_per_g_K": 0.289, "mean_on_site_force_constant_N_per_m": {"Ca": 144, "Pd": 355, "Pt": 623, "O": 262}, "rms_displacement_along_one_axis_at_298_K_Å": {"Ca": 0.08, "Pd": 0.058, "Pt": 0.051, "O": 0.069}, "rms_displacement_along_one_axis_at_0_K_Å": {"Ca": 0.047, "Pd": 0.031, "Pt": 0.024, "O": 0.049}, "rms_displacement_by_axis_at_298_K_Å": {"Ca": {"a": 0.095, "b": 0.074, "c": 0.068}, "Pd": {"a": 0.055, "b": 0.054, "c": 0.064}, "Pt": {"a": 0.048, "b": 0.054, "c": 0.051}, "O": {"a": 0.066, "b": 0.067, "c": 0.072}}}, "structure": {"cell": {"a": 7.23, "b": 10.198, "c": 3.206}, "sites": [["Ca", "2a", 0, 0, 0], ["Pd", "2b", 0.5, 0, 0], ["Pt", "4f", 0.25, 0.25, 0.5], ["O", "4j", 0, 0.1631, 0.5], ["O", "8p", 0.2064, 0.3695, 0]], "relaxed_in": "r²SCAN", "starting_structure": "a guess, made by putting other elements into another crystal's structure, and relaxing or resizing it with learned potentials"}, "ground_state": {"method": "r²SCAN", "program": "dft", "energy_above_hull_meV_per_atom": 0, "magnetic_order": "none"}, "notes_on_the_results": {"notes": ["The zone's boundary is listed only where a wave doubles the cell. The softest mode there has 73% of its kinetic energy on Pt and 18% on O, and moves the atoms mostly along c.", "The spectrum has no gap wider than 6 cm⁻¹.", "The remaining notes are on the crystal's structure and ground state.", "In our tests on compounds of Rh, Ir, Pd, Pt or Au with oxygen or a halogen, so narrow a gap in r²SCAN was typically 45 to 65% narrower than HSE06's, which may itself be too wide."]}, "run_times": {"this_property": ["r²SCAN single point (10 atoms, 512 k-points): 14 s on 4 vCPUs (AMD EPYC).", "r²SCAN single point, 65 runs: from 15 s (10 atoms, 512 k-points) to 82 s (40 atoms, 128 k-points) on 16 vCPUs (AMD EPYC), summing to 41 min.", "r²SCAN DFPT permittivity and Born charges with their ground state (10 atoms, 300 k-points, further k-points of its own for the field's response): 52 s on 16 vCPUs (AMD EPYC).", "phonopy, phonon spectrum and thermal properties from given force constants (10 atoms): 3 s on 4 vCPUs (AMD EPYC).", "phonopy, phonon density of states from given force constants (10 atoms): 2 s on 4 vCPUs (AMD EPYC).", "phonopy, phonon dispersion from given force constants (10 atoms): 2 s on 4 vCPUs (AMD EPYC).", "Together these used 11 vCPU-hours."]}}